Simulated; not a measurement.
{"formula": "Ag3SbF12", "space_group": "P-1", "property": "magnetic ground state among collinear orders", "method": {"name": "r²SCAN", "program": "dft", "known_error": "On insulators without a U in our tests, it told rightly whether a magnet has a net moment or is an antiferromagnet in 124 of 135, missed measured ordered moments by 0.4 μB on average, and gave an order to 9 of 22 that really have none. Its competing phases and elements may have used one too. Put on one zero, their energies agreed within 0.13 meV per atom in nine of ten, but about one magnetic run in fifty ended in another state."}, "notes": ["The moments are spins alone, and a site's is that within a sphere whose radius is about 0.4 of its atom's shortest bond.", "A label such as Ag1 counts that element's sites, in the structure's order.", "The values with spin–orbit coupling rest on a further run, with no atom moved and the spins started along c. All the others leave it out."], "caution": "Some of these results are doubtful; see the notes after them.", "values": {"magnetic_order": "ferrimagnetic", "kind_of_order_is_decided_in_this_method": true, "net_moment_μB_per_formula_unit": 0.0, "site_moments_μB": {"Ag1": 0.4, "Ag2": -0.41, "F2": 0.05}, "with_spin_orbit": {"sizes_of_spin_moments_μB": {"Ag": {"from": 0.0, "to": 0.4}}}, "without_it_on_the_same_k_points": {"sizes_of_spin_moments_μB": {"Ag": {"from": 0.0, "to": 0.41}}}, "list_of_orders": [{"order": "the ground state's order (spins opposed in all of the Ag1–Ag2 pairs at 3.93 Å, none of the Ag1–Ag1 pairs at 5.32 Å and none at 5.75 Å)", "energy_meV_per_magnetic_atom": 0}, {"order": "spins opposed in all of the Ag1–Ag2 pairs at 3.93 Å, none of the Ag1–Ag1 pairs at 5.32 Å and all at 5.75 Å", "energy_meV_per_magnetic_atom": 0.8}, {"order": "spins opposed in all of the Ag1–Ag2 pairs at 3.93 Å, all of the Ag1–Ag1 pairs at 5.32 Å and all at 5.75 Å", "energy_meV_per_magnetic_atom": 1.0}]}, "structure": {"cell": {"a": 5.321, "b": 5.751, "c": 7.857, "alpha": 80.23, "beta": 84.71, "gamma": 87.17}, "sites": [["Ag", "1a", 0, 0, 0], ["Ag", "1b", 0, 0, 0.5], ["Ag", "1e", 0.5, 0.5, 0], ["Sb", "1h", 0.5, 0.5, 0.5], ["F", "2i", 0.1045, 0.0048, 0.7432], ["F", "2i", 0.186, 0.6654, 0.0718], ["F", "2i", 0.2332, 0.3583, 0.414], ["F", "2i", 0.336, 0.2019, 0.0571], ["F", "2i", 0.2991, 0.5129, 0.708], ["F", "2i", 0.3686, 0.8062, 0.4087]], "relaxed_in": "r²SCAN", "starting_structure": "a guess, made by putting other elements into another crystal's structure, and relaxing or resizing it with learned potentials"}, "ground_state": {"method": "r²SCAN", "program": "dft", "energy_above_hull_meV_per_atom": 2}, "notes_on_the_results": {"notes": ["By their coarse meshes of k-points, the list's energies can be several meV off.", "Its opposed Ag moments are equal, as in an antiferromagnet, and it counts as ferrimagnetic only because no symmetry relates their sites. Spins are opposed in all of the Ag1–Ag2 pairs at 3.93 Å and in none of the Ag1–Ag1 pairs at 5.32 Å. The pairs that F bridges at over 140° are Ag–F–Ag at 3.93 Å (148°), all opposed.", "This is the lowest state found from 13 collinear starts. The list's distances and energies, per magnetic atom, are from rougher runs with fewer k-points, on the structure relaxed from parallel spins. Some spins of a parallel start turned over by themselves, so there is no relaxed parallel state to compare with. The list leaves out further states, from +1.1 up. The atoms that count as magnetic here are 2/3 of the Ag.", "Without a U, the gap in r²SCAN of a compound with moments on an open d shell can be several times too narrow."]}}